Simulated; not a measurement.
{"property": "local vibrational modes of a defect", "host": "4H-SiC", "formula": "SiC", "defect": "Cl on a site of C paired with N on a site of C", "symbol": "Cl_C–N_C", "charge": "0", "space_group_of_the_host": "P6_3mc", "series": ["Local modes of N on a site of C paired with another defect, in 4H-SiC", "Local modes of Cl_C–N_C in 4H-SiC, by charge", "Local modes of Cl_C–N_C(0) across hosts"], "method": "Every value is calculated by DFT, and not measured, in the plane-wave PAW program VASP 6.6.1, and is in the meta-GGA r²SCAN unless it's under another method's name. The cell has 96 sites, on the lattice of r²SCAN in our DFT code, with one mean-value k-point, a cutoff of 500 eV and the PAW files C_GW_new, Cl_GW, N_GW_new and Si. Each run began with a rough one in PBEsol. The form and spin that it starts from were the lowest at this charge in HSE06, in a search of many sites, shapes and spins in our DFT code, on an earlier build, in which this charge is stable for some Fermi levels. That leaves out states whose carrier spreads into the host's bands. Such a search misses a lower form in about 4% of cases. r²SCAN relaxed that start, and moved the light atom (N#1) by ±0.02 Å along three axes. The other force constants began as the perfect supercell's in r²SCAN, with guessed springs for new bonds. Those that a local mode needs were then calculated, by further moves along it, until at least 95% of it lay along calculated moves. That analysis is by our own code. To compare methods, the screened hybrid HSE06 and the GGAs PBEsol and RPBE were each set to relax the defect in that cell, and to move one light atom there along its stiffest axis. All keep that one lattice. Each method's own would change its values. There is no dispersion term, spin–orbit coupling, temperature or zero-point expansion of the lattice.", "lab_check": "For modes of heavier atoms, r²SCAN passed a check against 45 measured lines in semiconductors, with none in an oxide. It found no mode for one. Its harmonic values of the rest were 2.0% off on average and 9% at worst, and its changes between defects in one host were 8% off, with the right sign in 269 of the 270 that were over 3%. HSE06 was about 2% off, and PBEsol and RPBE 3 to 4% too low. Over both H and heavier atoms, 45 isotope shifts were 4.6% off. Most of the measured lines were read in abstracts, reviews and tables, and no mode in a gap of the host's bands was among them.", "known_error": "In 95 defects in oxides, nitrides and other crystals with wide gaps, a cell of about twice this size changed local modes by 0.5% on average and 2.6% at most, but for one that relaxed otherwise. A 2×2×2 k-mesh changed those of about 120 defects by 0.2% on average and 3% at most. Harder PAW files at 950 eV changed 115 defects' modes by 0.5% on average and 7% at most. Moving every atom changed three defects' by at most 0.2%. A mode near a band's edge can count as local in one cell and not in another, and one can be missed if it's weakly localised, above all in a gap, or if it lies mostly on a displaced neighbour. Under 1,000 cm⁻¹ HSE06's values, which come from its forces, are now and then rough. ", "definitions": "A local mode here lies outside the perfect crystal's phonon bands (over 1% above their top, or in a gap and 2.5% clear of them), and has at least 30% of its kinetic energy on the light atoms and their neighbours. The defect's other atoms may have modes of their own, which are given apart, and only where they were calculated and lie over 2% above the bands. The point group is that of the atoms within about 3 Å of the defect, to 0.05 Å. Modes that it makes degenerate are given as one, at their mean, since the cell's shape and its k-points can split them, and can lower the point group too. Wavenumbers are harmonic unless they're called anharmonic, and are for each element's commonest isotope. Whether a mode shows in infrared absorption or Raman scattering isn't calculated. A light atom's force constants and own wavenumbers are with every other atom held, along its three principal axes, and aren't lines of a spectrum. Its quartiles are those of the wavenumbers among which its kinetic energy along that axis is shared once all atoms move. Inside the host's bands these are rough, since they rest mostly on the perfect crystal's force constants, and are no sharp lines. A small v is a vacancy.", "notes": ["In the search r²SCAN preferred a somewhat different structure, so in r²SCAN this one may be metastable."], "structure_in_r²SCAN": {"shape": "One Cl lies on a 4-fold site of C, with 4 Si at 2.17 to 2.69 Å and 1 N at 2.79 Å. One N lies 0.54 Å from a 4-fold site of C, with 3 Si at 1.74 to 1.77 Å. Those two atoms are 2.79 Å apart. Of the host's other atoms, these have drawn together: Si–Si from 3.08 to 2.34 Å, Si–Si from 3.08 to 2.50 Å, Si–Si from 3.08 to 2.49 Å and Si–Si from 3.08 to 2.47 Å.", "point_group": "C1", "atoms_Å": {"N#1": "0.000 0.000 0.000", "Si#2": "-0.307 -0.235 -1.700", "Si#3": "-0.311 1.526 0.811", "Si#4": "0.423 -1.392 1.010", "Si#5": "4.840 -1.566 1.122", "Cl#6": "2.759 -0.304 0.242"}, "largest_force_left_eV/Å": 0.01}, "electrons_in_r²SCAN": {"net_spin_μB": 0, "least_gap_within_one_spin_at_the_k_point_eV": 0.86, "energies_of_other_net_spins_above_it_unrelaxed_eV": {"2 μB": 0.84}}, "top_of_the_host's_phonon_bands_in_r²SCAN": "956 cm⁻¹, from the force constants of a perfect cell of 160 sites. Those lack the long-range field of the longest longitudinal optical waves, which may lie higher, or in a gap. Without that field a gap among the optical bands can also close, and a mode in it then isn't listed.", "local_modes": "In r²SCAN none was found about N#1, whose motion is shared among the host's own modes, or only weakly localised.", "light_atoms_in_r²SCAN": [{"atom": "N#1", "neighbours_Å": {"Si#2": 1.743, "Si#3": 1.756, "Si#4": 1.771}, "principal_axes": [{"axis": "0.08 0.43 0.90", "force_constant_eV/Å²": 32.5, "own_wavenumber_cm⁻¹": 794, "quartiles_cm⁻¹": [780, 880, 880]}, {"axis": "-0.26 0.88 -0.40", "force_constant_eV/Å²": 31.8, "own_wavenumber_cm⁻¹": 786, "quartiles_cm⁻¹": [760, 840, 880]}, {"axis": "0.96 0.20 -0.18", "force_constant_eV/Å²": 6.73, "own_wavenumber_cm⁻¹": 361, "quartiles_cm⁻¹": [250, 320, 400]}]}], "own_wavenumber_of_N#1_along_its_stiffest_axis": {"by_method_cm⁻¹": {"r²SCAN": 794, "HSE06": 803, "PBEsol": 780, "RPBE": 780}, "methods'_range_as_%_of_their_mean": 2.9}, "bonds_by_method_Å": {"mean from N#1 to Si#2, Si#3 and Si#4": {"r²SCAN": 1.757, "HSE06": 1.755, "PBEsol": 1.763, "RPBE": 1.765}}, "host_crystal": {"primitive_cell_Å": ["3.0779 0.0000 0.0000", "-1.5390 2.6655 0.0000", "0.0000 0.0000 10.0772"], "supercell_matrices": {"96 sites": [[4, 2, 0], [-2, 2, 0], [1, 2, 1]]}}, "run_times": ["r²SCAN relaxation, force constants and local modes, in VASP, in the small cell (96 atoms): 960 s on 16 vCPUs (AMD EPYC).", "HSE06 relaxation and displacements, in VASP, in the small cell (96 atoms): 1,030 s on 32 vCPUs (AMD EPYC).", "PBEsol relaxation and displacements, in VASP, in the small cell (96 atoms): 235 s on 16 vCPUs (AMD EPYC).", "RPBE relaxation and displacements, in VASP, in the small cell (96 atoms): 290 s on 16 vCPUs (AMD EPYC).", "r²SCAN single point at another spin, in VASP, in the small cell (96 atoms): 146 s on 16 vCPUs (AMD EPYC)."]}